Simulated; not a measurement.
{"formula": "YIr2Ga5", "space_group": "Immm", "property": "Bader charges", "method": {"name": "r²SCAN, with Bader's analysis of the density", "program": "our DFT code", "known_error": "In our tests on over 100 crystals, our DFT code's and VASP's mean charges of an element differed by 0.01 e in the median, and by about 0.3 e at most, in perchlorates, where our DFT code's match a calculation with all the electrons."}, "notes": ["A Bader charge is not an oxidation state: in a salt it's usually smaller, and in an alloy it also counts how the atoms share the space.", "Our own script averages the atoms' charges, and gives any maximum of the density on a bond between two like atoms of a non-metal or metalloid to those atoms.", "Electrons between the atoms, as in an electride, count as an atom's unless the density has a maximum there.", "The values leave out spin–orbit coupling."], "values": {"mean_charges_e": {"Y": 1.81, "Ir": -1.6, "Ga": 0.28}, "mean_basin_volumes_Å3": {"Y": 16.3, "Ir": 23.6, "Ga": 15.4}}, "structure": {"cell": {"a": 3.849, "b": 7.439, "c": 9.811}, "sites": [["Y", "2a", 0, 0, 0], ["Ir", "4j", 0.5, 0, 0.2539], ["Ga", "2d", 0.5, 0, 0.5], ["Ga", "8l", 0, 0.1968, 0.3518]], "relaxed_in": "r²SCAN", "starting_structure": "a guess, made by putting other elements into a known structure and scaling its cell"}, "ground_state": {"method": "r²SCAN", "program": "our DFT code", "energy_above_hull_meV_per_atom": 130, "magnetic_order": "none"}, "run_times": {"this_property": ["Our DFT code, r²SCAN single point with Bader charges (8 atoms, 640 k-points): 34 s on 4 vCPUs (AMD EPYC)."]}}